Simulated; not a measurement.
{"series": "Core-level shifts of Al in diamond", "what_changes": "its site, its partner and the charge", "about": "These values are gathered from the members' own records, and the series may have further members that aren't given here. A pair of members is compared in the methods that have both. The methods disagree on it if two put it in opposite orders, each by more than any stated margin, and it's otherwise too close to tell if one is within that margin. Signs are counted likewise. A percentage is null where the mean size is within the margin. Agreement between methods doesn't show that they're right.", "quantities": [{"quantity": "its Al 2p shift, against the line of Al_C(-1) in the same crystal, in eV", "methods_and_checks": ["Each is a ΔSCF shift in VASP, with a whole core hole, on r²SCAN's structure in a cell of 216 sites, and is positive for a higher binding energy. A small v is a vacancy. This method missed its lab check: r²SCAN's shifts of hosts' atoms were a mean 56% off those measured for the same bonds at surfaces, at interfaces and in films, mostly too large at charged defects and too small at neutral ones, and its shifts of guests were 89% off. That of Si–H in silicon had the wrong sign, and no metal's line was checked. In our tests on a few gas molecules, the frozen core of this PAW file for Al put two Al 2p shifts a mean 0.15 eV (12%) off all-electron ΔSCF's in PySCF. With one k-point, atoms that should be alike beside a deep defect in silicon can differ in their places and shifts, and the most shifted of them is the one given. This host has shown the same error."], "members": [{"member": "Al_C–Al_C(0), its first Al", "note": "The Al has 6 C at 1.84 to 2.33 Å and 1 Al at 2.21 Å.", "r²SCAN": 2.14, "HSE06": 2.24, "PBEsol": 2.05}, {"member": "Al_C–Al_C(0), its second Al", "note": "The Al has 9 C at 1.77 to 2.15 Å and 1 Al at 2.21 Å.", "r²SCAN": 4.29, "HSE06": 4.38, "PBEsol": 4.11}, {"member": "Al_C–As_C(+2)", "note": "The Al has 9 C at 1.79 to 2.18 Å and 1 As at 2.23 Å. A list of an atom's neighbours stops at twelve or fourteen, and may skip mere contacts, so more atoms can lie within its range of lengths. With the hole the far atoms feel only part of the charge that they do of a hole in the perfect crystal (72% in r²SCAN and 69% in PBEsol). So some charge may have fallen towards that hole, or another final state may lie close by, and this shift is less sure.", "r²SCAN": 6.16, "HSE06": 6.34, "PBEsol": 5.96}, {"member": "Al_C–B_C(0)", "note": "The Al has 3 C at 1.78 Å and 1 B at 1.93 Å.", "r²SCAN": 2.36, "HSE06": 2.55, "PBEsol": 2.28}, {"member": "Al_C–Be_C(-1)", "note": "The Al has 6 C at 1.86 to 2.25 Å and 1 Be at 1.96 Å.", "r²SCAN": 1.37, "HSE06": 1.42, "PBEsol": 1.25}, {"member": "Al_C–Ge_C(+1)", "note": "The Al has 9 C at 1.77 to 2.18 Å and 1 Ge at 2.25 Å.", "r²SCAN": 5.09, "HSE06": 5.2, "PBEsol": 4.9}, {"member": "Al_C–H_i(0)", "note": "The Al has 1 H at 1.45 Å and 6 C at 1.72 to 2.34 Å.", "r²SCAN": 2.42, "HSE06": 2.46, "PBEsol": 2.36}, {"member": "Al_C–Mg_C(-1)", "note": "The Al has 6 C at 1.87 to 2.27 Å and 1 Mg at 2.19 Å. A list of an atom's neighbours stops at twelve or fourteen, and may skip mere contacts, so more atoms can lie within its range of lengths.", "r²SCAN": 0.99, "HSE06": 1.06, "PBEsol": 0.9}, {"member": "Al_C–N_C(-2)", "note": "The Al has 1 N at 1.68 Å and 3 C at 1.78 to 1.87 Å.", "r²SCAN": -0.43, "HSE06": -0.47, "PBEsol": -0.46}, {"member": "Al_C–N_C(0)", "note": "The Al has 1 N at 1.76 Å and 3 C at 1.76 Å.", "r²SCAN": 1.81, "HSE06": 1.85, "PBEsol": 1.77}, {"member": "Al_C–O_C(+1)", "note": "The Al has 1 O at 1.75 Å and 3 C at 1.76 Å.", "r²SCAN": 3.16, "HSE06": 3.22, "PBEsol": 3.1}, {"member": "Al_C–O_C(-1)", "note": "The Al has 1 O at 1.67 Å and 4 C at 1.79 to 2.23 Å.", "r²SCAN": 1.09, "HSE06": 1.1, "PBEsol": 1.01}, {"member": "Al_C–S_C(+1)", "note": "The Al has 6 C at 1.73 to 2.16 Å and 1 S at 2.06 Å.", "r²SCAN": 3.32, "HSE06": 3.36, "PBEsol": 3.25}, {"member": "Al_C–S_C(-1)", "note": "The Al has 3 C at 1.74 to 1.75 Å and 1 S at 1.99 Å.", "r²SCAN": 0.61, "HSE06": 0.62, "PBEsol": 0.61}, {"member": "Al_C–Si_C(+1)", "note": "The Al has 9 C at 1.78 to 2.17 Å and 1 Si at 2.22 Å.", "r²SCAN": 5.27, "HSE06": 5.38, "PBEsol": 5.08}, {"member": "Al_C–Sn_C(+1)", "note": "The Al has 9 C at 1.80 to 2.11 Å and 1 Sn at 2.30 Å.", "r²SCAN": 5.41, "HSE06": 5.52, "PBEsol": 5.2}, {"member": "Al_C–v_C(-3)", "note": "The Al has 6 C at 2.00 Å.", "r²SCAN": -1.39, "HSE06": -1.43, "PBEsol": -1.47}], "agreement": {"margin": 0.1, "all methods": {"on_each_member's_sign": {"agree": 17, "disagree": 0}, "on_each_pair's_order": {"agree": 134, "disagree": 0, "too_close_to_tell": 2}}, "HSE06 against r²SCAN": {"on_each_member's_sign": {"agree": 17, "disagree": 0}, "on_each_pair's_order": {"agree": 134, "disagree": 0, "too_close_to_tell": 2}, "mean_difference": 0.0665, "mean_absolute_difference_as_percent_of_the_mean_size": 2.7, "mean_absolute_difference_in_changes_between_members_as_percent_of_their_mean_size": 3.0}, "PBEsol against r²SCAN": {"on_each_member's_sign": {"agree": 17, "disagree": 0}, "on_each_pair's_order": {"agree": 134, "disagree": 0, "too_close_to_tell": 2}, "mean_difference": -0.104, "mean_absolute_difference_as_percent_of_the_mean_size": 3.7, "mean_absolute_difference_in_changes_between_members_as_percent_of_their_mean_size": 3.0}}}]}